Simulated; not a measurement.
{"series": "Single impacts of Ar on Si(111), with one H on each top Si atom, after 5.2 exchanges per nm² of H for Cl, along the normal, aimed at a point 0.1 Å from the highest Si atom", "what_changes": "the impact's energy", "about": "These values are gathered from the members' own records, and the series may have further members that aren't given here. A pair of members is compared in the methods that have both. The methods disagree on it if two put it in opposite orders, each by more than any stated margin, and it's otherwise too close to tell if one is within that margin. Signs are counted likewise. A percentage is null where the mean size is within the margin. Agreement between methods doesn't show that they're right.", "quantities": [{"quantity": "the share of its energy that the projectile takes away, in %", "methods_and_checks": ["Each value is from one trajectory of a neutral atom into a slab at rest, by Born–Oppenheimer dynamics in VASP in the functional that is named. It hasn't been checked against measurements. The periodic cells are small, which can change what leaves and the damage. Such cells were tested against much larger ones with Ar, on a learned potential. Where either cell lost an atom off its top, both lost as many in about 70%. The counts of broken bonds differed by 28% of their mean. Bonds are judged by distance."], "members": [{"member": "25 eV", "note": "In r²SCAN: The Ar is reflected, and keeps 2.17 eV (8.7% of its energy). Knocked off the top: H. Once relaxed, atoms of the slab that have moved by over 1 Å: 1 Si (it began level with the host's top). The furthest move is 4.52 Å. Bonds between its remaining atoms that are broken: 3 Si–Si. New ones: 7 Si–Si (2.38 to 2.73 Å).", "r²SCAN": 8.7}, {"member": "50 eV", "note": "In r²SCAN: The Ar is reflected, and keeps 2.19 eV (4.4% of its energy). Knocked off the top: H. Once relaxed, atoms of the slab that have moved by over 1 Å: 2 Si (the deepest began 7.1 Å beneath the host's top), of which 1 took a like atom's place. The furthest move is 7.01 Å. Bonds between its remaining atoms that are broken: 4 Si–Si. New ones: 9 Si–Si (2.34 to 2.69 Å). Its own record lists a doubt.", "r²SCAN": 4.4}]}, {"quantity": "the projectile's greatest depth beneath the host's highest atom, in Å", "methods_and_checks": ["Each value is from one trajectory of a neutral atom into a slab at rest, by Born–Oppenheimer dynamics in VASP in the functional that is named. It hasn't been checked against measurements."], "members": [{"member": "25 eV", "r²SCAN": 0.08}, {"member": "50 eV", "note": "Its own record lists a doubt.", "r²SCAN": 1.4}]}, {"quantity": "the greatest kinetic energy of any of the slab's atoms, in eV", "methods_and_checks": ["Each value is from one trajectory of a neutral atom into a slab at rest, by Born–Oppenheimer dynamics in VASP in the functional that is named. It hasn't been checked against measurements."], "members": [{"member": "25 eV", "r²SCAN": 7.11}, {"member": "50 eV", "note": "Its own record lists a doubt.", "r²SCAN": 22.11}]}, {"quantity": "the potential energy at the step with the greatest force on the projectile, in eV", "methods_and_checks": ["Single points in VASP on structures from one r²SCAN trajectory for each member, counted from the slab at rest and the projectile far away. All the methods share those structures, and what an impact leaves is partly chance, so their agreement doesn't make a jump between members a trend. No such energy has been checked against a measurement."], "members": [{"member": "25 eV", "r²SCAN": 7.42, "r²SCAN+rVV10": 7.29, "PBEsol": 7.03, "RPBE": 7.66}, {"member": "50 eV", "note": "Its own record lists a doubt.", "r²SCAN": 12.64, "r²SCAN+rVV10": 12.5, "PBEsol": 12.08, "RPBE": 12.86}], "agreement": {"margin": 0.2, "all methods": {"on_each_member's_sign": {"agree": 2, "disagree": 0}, "on_each_pair's_order": {"agree": 1, "disagree": 0}}, "r²SCAN+rVV10 against r²SCAN": {"on_each_member's_sign": {"agree": 2, "disagree": 0}, "on_each_pair's_order": {"agree": 1, "disagree": 0}, "mean_difference": -0.135, "mean_absolute_difference_as_percent_of_the_mean_size": 1.3, "mean_absolute_difference_in_changes_between_members_as_percent_of_their_mean_size": 0.2}, "PBEsol against r²SCAN": {"on_each_member's_sign": {"agree": 2, "disagree": 0}, "on_each_pair's_order": {"agree": 1, "disagree": 0}, "mean_difference": -0.475, "mean_absolute_difference_as_percent_of_the_mean_size": 4.7, "mean_absolute_difference_in_changes_between_members_as_percent_of_their_mean_size": 3.3}, "RPBE against r²SCAN": {"on_each_member's_sign": {"agree": 2, "disagree": 0}, "on_each_pair's_order": {"agree": 1, "disagree": 0}, "mean_difference": 0.23, "mean_absolute_difference_as_percent_of_the_mean_size": 2.3, "mean_absolute_difference_in_changes_between_members_as_percent_of_their_mean_size": 0.4}}}, {"quantity": "the lasting energy of the relaxed slab and of all that left it, in eV", "methods_and_checks": ["Single points in VASP on structures from one r²SCAN trajectory for each member, counted from the slab at rest and the projectile far away. All the methods share those structures, and what an impact leaves is partly chance, so their agreement doesn't make a jump between members a trend. No such energy has been checked against a measurement. The periodic cells are small, which can change what leaves and the damage. Such cells were tested against much larger ones with Ar, on a learned potential. Where either cell lost an atom off its top, both lost as many in about 70%. The counts of broken bonds differed by 28% of their mean. Bonds are judged by distance."], "members": [{"member": "25 eV", "note": "One k-point couples the damage to its periodic images, so each method's value includes +0.11 eV, by which a shifted 2×2 mesh changes r²SCAN's on the same structures.", "r²SCAN": 9.24, "r²SCAN+rVV10": 9.19, "PBEsol": 7.96, "RPBE": 8.25}, {"member": "50 eV", "note": "One k-point couples the damage to its periodic images, so each method's value includes +0.30 eV, by which a shifted 2×2 mesh changes r²SCAN's on the same structures. Its own record lists a doubt.", "r²SCAN": 10.04, "r²SCAN+rVV10": 9.98, "PBEsol": 8.71, "RPBE": 9.03}], "agreement": {"margin": 0.3, "all methods": {"on_each_member's_sign": {"agree": 2, "disagree": 0}, "on_each_pair's_order": {"agree": 1, "disagree": 0}}, "r²SCAN+rVV10 against r²SCAN": {"on_each_member's_sign": {"agree": 2, "disagree": 0}, "on_each_pair's_order": {"agree": 1, "disagree": 0}, "mean_difference": -0.055, "mean_absolute_difference_as_percent_of_the_mean_size": 0.6, "mean_absolute_difference_in_changes_between_members_as_percent_of_their_mean_size": 1.2}, "PBEsol against r²SCAN": {"on_each_member's_sign": {"agree": 2, "disagree": 0}, "on_each_pair's_order": {"agree": 1, "disagree": 0}, "mean_difference": -1.3, "mean_absolute_difference_as_percent_of_the_mean_size": 13.5, "mean_absolute_difference_in_changes_between_members_as_percent_of_their_mean_size": 6.2}, "RPBE against r²SCAN": {"on_each_member's_sign": {"agree": 2, "disagree": 0}, "on_each_pair's_order": {"agree": 1, "disagree": 0}, "mean_difference": -1.0, "mean_absolute_difference_as_percent_of_the_mean_size": 10.4, "mean_absolute_difference_in_changes_between_members_as_percent_of_their_mean_size": 2.5}}}]}